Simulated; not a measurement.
{"series": "Adsorption of aldehydes and ketones on hydroxylated α-Al₂O₃(0001), with 15.3 bridging OH per nm²", "what_changes": "the groups on the carbonyl", "about": "These values are gathered from the members' own records, and the series may have further members that aren't given here. A pair of members is compared in the methods that have both. The methods disagree on it if two put it in opposite orders, each by more than any stated margin, and it's otherwise too close to tell if one is within that margin. Signs are counted likewise. A percentage is null where the mean size is within the margin. Agreement between methods doesn't show that they're right.", "quantities": [{"quantity": "adsorption energy, in eV", "methods_and_checks": ["Plane-wave PAW DFT, with one adsorbate in a periodic slab's cell. A learned potential proposed the poses, r²SCAN+rVV10 relaxed the best, and the other functionals took its lowest structure, which they relaxed again on metals and left as it was elsewhere, so another form may be lower in them. Each value is for the lowest structure found in which the adsorbate stays whole, counted from the clean slab and the free adsorbate, and is negative for binding. A member that reacted in every start, or in effect in its lowest structure, is missing. Reactions weren't searched for and no barrier was calculated, so a member with no remark on a lower product may be only metastable too. Members can also differ in their cell, as each one's coverage shows, and unlike surfaces in their slab's thickness and in how fully they're ended."], "members": [{"member": "HCHO", "note": "0.7 per nm²; hydrogen-bonded; its class is unchecked against measurements", "r²SCAN+rVV10": -0.52, "rev-vdW-DF2": -0.47, "RPBE-D3": -0.47, "HSE06-D3": -0.46, "ωB97M-V": -0.43}, {"member": "MeCHO", "note": "0.7 per nm²; hydrogen-bonded; its class is unchecked against measurements", "r²SCAN+rVV10": -0.56, "rev-vdW-DF2": -0.5, "RPBE-D3": -0.53, "HSE06-D3": -0.54, "ωB97M-V": -0.54}, {"member": "acetone", "note": "0.7 per nm²; hydrogen-bonded; its class is unchecked against measurements", "r²SCAN+rVV10": -0.64, "rev-vdW-DF2": -0.57, "RPBE-D3": -0.6, "HSE06-D3": -0.64, "ωB97M-V": -0.65}, {"member": "butanal", "note": "0.7 per nm²; hydrogen-bonded; its class is unchecked against measurements", "r²SCAN+rVV10": -0.72, "rev-vdW-DF2": -0.64, "RPBE-D3": -0.7, "HSE06-D3": -0.72, "ωB97M-V": -0.73}, {"member": "benzaldehyde", "note": "0.7 per nm²; hydrogen-bonded; its class is unchecked against measurements", "r²SCAN+rVV10": -0.86, "rev-vdW-DF2": -0.75, "RPBE-D3": -0.82, "HSE06-D3": -0.91, "ωB97M-V": -0.88}], "agreement": {"margin": 0.05, "all methods": {"on_each_member's_sign": {"agree": 5, "disagree": 0}, "on_each_pair's_order": {"agree": 9, "disagree": 0, "too_close_to_tell": 1}}, "rev-vdW-DF2 against r²SCAN+rVV10": {"on_each_member's_sign": {"agree": 5, "disagree": 0}, "on_each_pair's_order": {"agree": 9, "disagree": 0, "too_close_to_tell": 1}, "mean_difference": 0.074, "mean_absolute_difference_as_percent_of_the_mean_size": 11.2, "mean_absolute_difference_in_changes_between_members_as_percent_of_their_mean_size": 16.7}, "RPBE-D3 against r²SCAN+rVV10": {"on_each_member's_sign": {"agree": 5, "disagree": 0}, "on_each_pair's_order": {"agree": 9, "disagree": 0, "too_close_to_tell": 1}, "mean_difference": 0.036, "mean_absolute_difference_as_percent_of_the_mean_size": 5.5, "mean_absolute_difference_in_changes_between_members_as_percent_of_their_mean_size": 8.3}, "HSE06-D3 against r²SCAN+rVV10": {"on_each_member's_sign": {"agree": 5, "disagree": 0}, "on_each_pair's_order": {"agree": 9, "disagree": 0, "too_close_to_tell": 1}, "mean_difference": 0.006, "mean_absolute_difference_as_percent_of_the_mean_size": 3.9, "mean_absolute_difference_in_changes_between_members_as_percent_of_their_mean_size": 28.6}, "ωB97M-V against r²SCAN+rVV10": {"on_each_member's_sign": {"agree": 5, "disagree": 0}, "on_each_pair's_order": {"agree": 9, "disagree": 0, "too_close_to_tell": 1}, "mean_difference": 0.014, "mean_absolute_difference_as_percent_of_the_mean_size": 4.5, "mean_absolute_difference_in_changes_between_members_as_percent_of_their_mean_size": 29.8}}}]}